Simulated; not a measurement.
{"material": "I-42m Ag₂BaGeS₄(110) on Fm-3m HfO₂(111)", "family": "junctions of semiconductors and insulators", "design": {"substrate": "HfO2 Fm-3m", "film": "Ag2BaGeS4", "fit": 1}, "method": "One abrupt interface between two stoichiometric slabs in vacuum, at 0 K, with the film strained to the substrate. Indices are on the axes of each space group's standard setting. Each crystal was relaxed beforehand in r²SCAN+rVV10 in VASP. The learned potential PET-MAD ranked its faces and endings, and with D3 chose the arrangement, and but for magnetic metals and some other magnets set the film's thinning and inner displacements and each slab's far face, which DFT holds as they are. r²SCAN+rVV10 in our DFT code (PAW, 480 eV, dipole correction) relaxed up to 6 Å on each side of the interface, and the same atoms of each slab alone, for up to three pairs of endings. The values are those of the pair with the highest work of separation less the cost of its two cuts, which is the potential's less what the bare slabs gain in DFT. Band edges are those of the unstrained bulk crystals in HSE06, plus any spin–orbit shift from r²SCAN in VASP, lined up by the atoms' potentials in each slab's middle, and followed to the interface along any field there.", "check_against_measurements": {"summary": "The valence offsets were compared with published measurements on 103 pairs, whatever face was measured, and the conduction offsets on 40, many of them derived from measured gaps. They were 0.91 and 0.93 eV off (root mean square). Half of the valence offsets were within 0.38 eV, but 19 missed by over 1 eV, and the worst by 3.9 eV. Sorted afterwards, those with a face that is said to be made neutral by a partly filled plane, or with a warning of a field, did no better than predicting no change, and those with a gap of over 6 eV were about 1.2 eV off. The work and the dipole are unchecked. About a fifth of the library was added after this comparison: most of its magnets, ordered alloys and semimetals, every crystal of over 24 atoms, and those with Pr, Nd or a noble gas.", "properties": {"valence offset": {"bar": "missed, with a mean error in a change of 0.92 eV, against a bar of 0.35 and 1.76 for predicting no change", "least_change_taken_as_resolved": "0.95 eV"}, "conduction offset": {"bar": "missed, with a mean error in a change of 0.70 eV, against a bar of 0.35 and 1.42 for predicting no change", "least_change_taken_as_resolved": "0.95 eV"}}}, "known_limit": "Our DFT code often warns that a k-mesh, which is shifted off Γ, lacks the crystal's symmetry. For 107 bulk crystals with that warning, the HSE06 gaps were within 0.1 eV of VASP's. Its effect on the slabs is untested.", "warnings": ["Nothing tests how far the two crystals would react in time, or whether this interface could be grown. Other faces, endings or oxygen contents can give very different values."], "caution": "Some of these results are doubtful; see the notes after them.", "substrate": {"formula": "HfO2", "space_group": "Fm-3m", "lattice_lengths_A": [5.038, 5.038, 5.038], "face": "(111)", "cells_in_the_ending": 1, "outer_planes_before_relaxing": "O, Hf at 0.7 Å, O at 1.5 Å, O at 2.9 Å", "on_the_relaxed_bare_face": "each element's outermost atom lies at a depth of 0.0 Å for O and 0.8 Å for Hf", "hse06_gap_eV": 5.43, "r2scan_rvv10_gap_without_spin_orbit_coupling_eV": 4.29, "spin_orbit_coupling_included": true, "bare_ionisation_energy_eV": 7.87, "bare_electron_affinity_eV": 2.43}, "film": {"formula": "Ag2BaGeS4", "space_group": "I-42m", "lattice_lengths_A": [6.813, 6.813, 8.001], "face": "(110)", "cells_in_the_ending": 1, "outer_planes_before_relaxing": "Ag, S at 0.6 Å, BaGeS₂ at 2.4 Å (the cut goes through a plane of Ag₂, and leaves it partly filled, with Ag)", "on_the_relaxed_bare_face": "each element's outermost atom lies at a depth of 0.0 Å for S, 0.2 Å for Ag, 1.9 Å for Ge and 2.0 Å for Ba", "note": "The lattice lengths are the unstrained crystal's, and the bare levels the strained film's.", "hse06_gap_eV": 1.63, "r2scan_rvv10_gap_without_spin_orbit_coupling_eV": 0.98, "spin_orbit_coupling_included": true, "bare_ionisation_energy_eV": 4.89, "bare_electron_affinity_eV": 3.26}, "fit": "2 cells of Ag₂BaGeS₄(110) on 7 of HfO₂(111), with [1-1-1] along [1-21], in 76.9 Å² and 227 atoms; the film is strained by +3.6% and −3.6% in the plane and +0.1% along its normal", "values": {"valence_offset_eV": 2.75, "conduction_offset_eV": -1.05, "work_of_separation_J_per_m2": 0.55, "shortest_distance_across_A": 2.25, "interface_dipole_eV": -0.23, "alignment": "straddling (type I), with the lower conduction edge in Ag₂BaGeS₄ and the higher valence edge in Ag₂BaGeS₄"}, "standard_errors": {}, "definitions": {"valence_offset_eV": "The film's valence edge less the substrate's.", "conduction_offset_eV": "The film's conduction edge less the substrate's.", "work_of_separation_J_per_m2": "The energy to part the interface into two relaxed slabs, with the film still strained.", "shortest_distance_across_A": "The shortest distance between an atom of the substrate and one of the film.", "interface_dipole_eV": "How far joining raises the film's levels against the substrate's, from where a common vacuum level puts them."}, "search": ["the learned potential PET-MAD, with D3's dispersion, relaxed 32 placings, and has a work of separation of 0.59 J/m² for this one", "HfO₂ ends, before relaxing and in one cell of its face, in O, Hf at 0.7 Å, O at 1.5 Å, O at 2.9 Å", "Ag₂BaGeS₄ ends, before relaxing and in one cell of its face, in Ag, S at 0.6 Å, BaGeS₂ at 2.4 Å (the cut goes through a plane of Ag₂, and leaves it partly filled, with Ag)"], "other_endings": [], "bonding": "shortest distance across 2.25 Å (Ag–O, the film's atom first); contacts within 1.17 times their covalent radii and 0.7 Å of both atoms' shortest: Ag–O 2.6 per nm² at 2.25–2.32 Å, S–Hf 2.6 per nm² at 2.64–2.68 Å, Ba–O 2.6 per nm² at 3.05–3.17 Å", "structure": {"cell_A": [[0.0, 6.17, 0.0], [-12.468, -3.085, 0.0], [0.0, 0.0, 57.6]], "symbols": "O Hf O O Hf O O Hf O O Hf O O Hf O O Hf O O Hf O O Hf O O Hf O O Hf O O Hf O O Hf O O Hf O O Hf O O Hf O O Hf O O Hf O O Hf O O Hf O O Hf O O Hf O O Hf O O Hf O O Hf O O Hf O O Hf O O Hf O O Hf O O Hf O O Hf O O Hf O O Hf O O Hf O O Hf O O Hf O O Hf O O Hf O O Hf O O Hf O O Hf O O Hf O O Hf O O Hf O O Hf O O Hf O O Hf O O Hf O O Hf O O Hf O Ag S Ba Ge S S S Ag Ag S Ba Ge S S S Ag Ag S Ba Ge S S S Ag Ag S Ba Ge S S S Ag Ag S Ba Ge S S S Ag Ag S Ba Ge S S S Ag Ag S Ba Ge S S S Ag Ag S Ba Ge S S S Ag Ag S Ba Ge S S S Ag Ag S Ba Ge S S S Ag", "substrate_atoms": 147, "positions_from_the_learned_potential_A": [[-10.69, 2.06, 6.87], [-10.69, -0.01, 7.67], [-8.9, 1.03, 8.4], [-10.69, -0.0, 9.8], [-8.91, 1.03, 10.54], [-10.69, 2.06, 11.27], [-8.91, 1.03, 12.74], [-10.69, 2.06, 13.46], [-10.69, 0.0, 14.19], [-10.69, 2.06, 15.65], [-10.69, -0.0, 16.37], [-8.91, 1.03, 17.1], [-10.69, -0.0, 18.55], [-8.91, 1.03, 19.28], [-10.69, 2.06, 20.01], [-8.87, 1.09, 21.5], [-10.7, 2.06, 22.17], [-10.65, -0.02, 22.87], [-10.76, 1.96, 24.29], [-10.68, 0.07, 25.05], [-8.92, 1.22, 25.84], [-7.12, 2.06, 6.87], [-7.13, -0.01, 7.67], [-5.34, 1.03, 8.4], [-7.12, -0.0, 9.8], [-5.35, 1.03, 10.54], [-7.12, 2.06, 11.27], [-5.34, 1.03, 12.74], [-7.12, 2.06, 13.46], [-7.12, 0.0, 14.19], [-7.12, 2.06, 15.65], [-7.12, 0.0, 16.37], [-5.34, 1.03, 17.1], [-7.12, 0.0, 18.55], [-5.34, 1.03, 19.28], [-7.12, 2.06, 20.01], [-5.36, 1.1, 21.55], [-7.14, 2.08, 22.15], [-7.13, -0.05, 22.96], [-7.11, 2.11, 24.22], [-7.17, 0.19, 25.11], [-5.97, 1.46, 26.29], [-8.9, -1.03, 6.87], [-8.91, 3.08, 7.67], [-7.12, 4.11, 8.4], [-8.91, 3.08, 9.8], [-7.13, 4.11, 10.54], [-8.91, -1.03, 11.27], [-7.12, 4.11, 12.74], [-8.91, -1.03, 13.46], [-8.91, 3.09, 14.19], [-8.91, -1.03, 15.65], [-8.91, 3.09, 16.37], [-7.12, 4.11, 17.1], [-8.91, 3.09, 18.55], [-7.12, 4.11, 19.28], [-8.91, -1.03, 20.01], [-7.11, 4.08, 21.49], [-8.9, -1.01, 22.21], [-8.98, 3.17, 22.99], [-8.94, -0.92, 24.45], [-8.89, 3.14, 25.08], [-7.15, 4.14, 25.92], [-3.56, 2.06, 6.87], [-3.57, -0.01, 7.67], [-1.78, 1.03, 8.4], [-3.56, -0.0, 9.8], [-1.79, 1.03, 10.54], [-3.56, 2.06, 11.27], [-1.78, 1.03, 12.74], [-3.56, 2.06, 13.46], [-3.56, 0.0, 14.19], [-3.56, 2.06, 15.65], [-3.56, 0.0, 16.37], [-1.78, 1.03, 17.1], [-3.56, 0.0, 18.55], [-1.78, 1.03, 19.28], [-3.56, 2.06, 20.01], [-1.79, 1.03, 21.48], [-3.57, 2.05, 22.24], [-3.53, -0.08, 22.91], [-3.75, 1.82, 24.49], [-3.38, -0.13, 25.12], [-1.62, 1.04, 25.83], [-5.34, -1.03, 6.87], [-5.35, 3.08, 7.67], [-3.56, 4.11, 8.4], [-5.34, 3.08, 9.8], [-3.57, 4.11, 10.54], [-5.34, -1.03, 11.27], [-3.56, 4.11, 12.74], [-5.34, -1.03, 13.46], [-5.34, 3.09, 14.19], [-5.34, -1.03, 15.65], [-5.34, 3.09, 16.37], [-3.56, 4.11, 17.1], [-5.34, 3.09, 18.55], [-3.56, 4.11, 19.28], [-5.34, -1.03, 20.01], [-3.52, 4.07, 21.45], [-5.34, -1.0, 22.25], [-5.24, 3.25, 23.05], [-5.31, -0.78, 24.59], [-5.37, 3.09, 25.15], [-3.49, 3.96, 25.82], [-12.47, -1.03, 6.87], [-0.0, 6.16, 7.67], [-10.69, -2.06, 8.4], [-12.47, 3.08, 9.8], [-10.69, -2.06, 10.54], [-0.0, 2.06, 11.27], [-10.69, -2.06, 12.74], [0.0, 2.06, 13.46], [-0.0, 0.0, 14.19], [0.0, 2.06, 15.65], [-0.0, 0.0, 16.37], [-10.69, -2.06, 17.1], [-0.0, 0.0, 18.55], [-10.69, -2.06, 19.28], [0.0, 2.06, 20.01], [-10.7, -2.07, 21.45], [-12.45, -1.04, 22.17], [-0.02, 0.02, 22.92], [-12.35, -1.0, 24.33], [-12.45, 3.09, 25.01], [-10.71, -2.24, 25.83], [-1.78, 5.14, 6.87], [-1.78, 3.08, 7.67], [-12.47, 1.03, 8.4], [-1.78, 3.08, 9.8], [-0.01, 4.11, 10.54], [-1.78, 5.14, 11.27], [-0.0, 4.11, 12.74], [-1.78, 5.14, 13.46], [-1.78, 3.09, 14.19], [-1.78, 5.14, 15.65], [-1.78, 3.09, 16.37], [-0.0, 4.11, 17.1], [-1.78, 3.09, 18.55], [0.0, 4.11, 19.28], [-1.78, 5.14, 20.01], [-0.03, 4.09, 21.51], [-1.81, 5.13, 22.15], [-1.85, 3.0, 23.06], [-1.73, 5.1, 24.36], [-1.74, 3.02, 25.13], [-0.03, 4.06, 26.0], [-11.72, -2.5, 50.52], [-3.64, 0.52, 50.73], [-5.87, 1.94, 48.71], [-2.82, -0.36, 48.87], [-0.7, 0.32, 48.67], [-2.91, 3.6, 48.87], [-3.77, 0.38, 46.98], [-3.06, 3.04, 46.43], [-5.52, -1.31, 46.33], [-0.59, 4.3, 45.79], [-2.67, -0.27, 43.98], [-5.79, 2.04, 43.98], [-3.68, 2.78, 43.98], [-12.19, -1.72, 43.98], [-0.56, 4.31, 42.14], [-5.79, -1.04, 41.54], [-2.67, 2.82, 41.59], [-3.68, 0.45, 40.99], [-5.79, 2.04, 39.16], [-2.68, -0.28, 39.16], [-0.57, 0.47, 39.16], [-2.84, 3.68, 39.16], [-3.68, 0.45, 37.32], [-2.67, 2.82, 36.72], [-5.79, -1.04, 36.77], [-0.56, 4.31, 36.17], [-2.67, -0.27, 34.33], [-5.79, 2.04, 34.34], [-3.68, 2.78, 34.33], [-12.19, -1.72, 34.33], [-0.6, 4.29, 32.52], [-5.37, -1.31, 32.06], [-2.99, 2.95, 31.89], [-3.67, 0.39, 31.29], [-5.96, 1.99, 29.35], [-2.73, -0.45, 29.44], [-0.61, 0.35, 29.45], [-2.9, 3.53, 29.45], [-3.89, 0.35, 27.74], [-11.08, 3.39, 27.99], [-5.49, -0.96, 50.52], [-9.87, -1.03, 50.73], [-12.11, 0.4, 48.71], [-9.05, -1.9, 48.87], [-6.93, -1.22, 48.67], [-9.14, 2.06, 48.87], [-10.01, -1.16, 46.98], [-9.29, 1.5, 46.43], [-11.75, -2.85, 46.33], [-6.82, 2.75, 45.79], [-8.91, -1.81, 43.98], [-12.03, 0.49, 43.98], [-9.92, 1.24, 43.98], [-5.96, -0.18, 43.98], [-6.8, 2.77, 42.14], [-12.02, -2.58, 41.54], [-8.9, 1.28, 41.59], [-9.91, -1.09, 40.99], [-12.03, 0.5, 39.16], [-8.91, -1.82, 39.16], [-6.8, -1.07, 39.16], [-9.08, 2.14, 39.16], [-9.91, -1.09, 37.32], [-8.91, 1.27, 36.72], [-12.02, -2.58, 36.77], [-6.8, 2.77, 36.17], [-8.91, -1.81, 34.33], [-12.03, 0.49, 34.34], [-9.92, 1.24, 34.33], [-5.96, -0.18, 34.33], [-6.8, 2.74, 32.51], [-11.92, -2.79, 31.85], [-9.32, 1.55, 31.85], [-10.12, -1.01, 31.53], [-12.2, 0.39, 29.45], [-8.93, -1.63, 29.77], [-6.8, -1.05, 29.94], [-9.16, 2.34, 29.48], [-9.65, -0.52, 28.04], [-5.94, -1.11, 27.63]], "relaxed_positions_A": [[-10.69, 2.06, 6.87], [-10.69, -0.01, 7.67], [-8.9, 1.03, 8.4], [-10.69, -0.0, 9.8], [-8.91, 1.03, 10.54], [-10.69, 2.06, 11.27], [-8.91, 1.03, 12.74], [-10.69, 2.06, 13.46], [-10.69, 0.0, 14.19], [-10.69, 2.06, 15.65], [-10.69, 0.0, 16.37], [-8.91, 1.03, 17.1], [-10.69, 0.0, 18.55], [-8.91, 1.03, 19.28], [-10.69, 2.06, 20.01], [-8.82, 1.15, 21.5], [-10.71, 2.03, 22.2], [-10.66, -0.02, 22.47], [-11.04, 1.7, 24.3], [-10.7, 0.08, 25.5], [-8.94, 1.32, 25.83], [-7.12, 2.06, 6.87], [-7.13, -0.01, 7.67], [-5.34, 1.03, 8.4], [-7.12, -0.0, 9.8], [-5.35, 1.03, 10.54], [-7.12, 2.06, 11.27], [-5.34, 1.03, 12.74], [-7.12, 2.06, 13.46], [-7.12, 0.0, 14.19], [-7.12, 2.06, 15.65], [-7.12, 0.0, 16.37], [-5.34, 1.03, 17.1], [-7.12, 0.0, 18.55], [-5.34, 1.03, 19.28], [-7.12, 2.06, 20.01], [-5.36, 1.1, 21.57], [-7.12, 2.09, 22.15], [-7.14, -0.07, 22.99], [-7.09, 2.17, 24.2], [-7.21, 0.24, 25.11], [-6.08, 1.57, 26.31], [-8.9, -1.03, 6.87], [-8.91, 3.08, 7.67], [-7.12, 4.11, 8.4], [-8.91, 3.08, 9.8], [-7.13, 4.11, 10.54], [-8.91, -1.03, 11.27], [-7.12, 4.11, 12.74], [-8.91, -1.03, 13.46], [-8.91, 3.09, 14.19], [-8.91, -1.03, 15.65], [-8.91, 3.09, 16.37], [-7.12, 4.11, 17.1], [-8.91, 3.09, 18.55], [-7.12, 4.11, 19.28], [-8.91, -1.03, 20.01], [-7.12, 4.07, 21.5], [-8.96, -1.03, 22.23], [-9.07, 3.17, 23.1], [-9.08, -0.82, 24.45], [-8.81, 3.23, 25.14], [-7.19, 4.26, 25.92], [-3.56, 2.06, 6.87], [-3.57, -0.01, 7.67], [-1.78, 1.03, 8.4], [-3.56, -0.0, 9.8], [-1.79, 1.03, 10.54], [-3.56, 2.06, 11.27], [-1.78, 1.03, 12.74], [-3.56, 2.06, 13.46], [-3.56, 0.0, 14.19], [-3.56, 2.06, 15.65], [-3.56, 0.0, 16.37], [-1.78, 1.03, 17.1], [-3.56, 0.0, 18.55], [-1.78, 1.03, 19.28], [-3.56, 2.06, 20.01], [-1.83, 1.01, 21.45], [-3.55, 2.06, 22.28], [-3.52, -0.09, 22.96], [-3.83, 1.8, 24.51], [-3.34, -0.16, 25.12], [-1.62, 1.03, 25.74], [-5.34, -1.03, 6.87], [-5.35, 3.08, 7.67], [-3.56, 4.11, 8.4], [-5.34, 3.08, 9.8], [-3.57, 4.11, 10.54], [-5.34, -1.03, 11.27], [-3.56, 4.11, 12.74], [-5.34, -1.03, 13.46], [-5.34, 3.09, 14.19], [-5.34, -1.03, 15.65], [-5.34, 3.09, 16.37], [-3.56, 4.11, 17.1], [-5.34, 3.09, 18.55], [-3.56, 4.11, 19.28], [-5.34, -1.03, 20.01], [-3.5, 4.07, 21.46], [-5.35, -0.98, 22.3], [-5.21, 3.28, 23.06], [-5.32, -0.75, 24.61], [-5.34, 3.1, 25.16], [-3.46, 3.98, 25.8], [-12.47, -1.03, 6.87], [-0.0, 6.16, 7.67], [-10.69, -2.06, 8.4], [-12.47, 3.08, 9.8], [-10.69, -2.06, 10.54], [-0.0, 2.06, 11.27], [-10.69, -2.06, 12.74], [0.0, 2.06, 13.46], [0.0, 0.0, 14.19], [0.0, 2.06, 15.65], [0.0, 0.0, 16.37], [-10.69, -2.06, 17.1], [0.0, 0.0, 18.55], [-10.69, -2.06, 19.28], [0.0, 2.06, 20.01], [-10.68, -2.15, 21.41], [-12.42, -1.0, 22.16], [-0.01, 0.1, 22.88], [-12.18, -0.95, 24.34], [-12.4, 3.19, 24.93], [-10.67, -2.37, 25.88], [-1.78, 5.14, 6.87], [-1.78, 3.08, 7.67], [-12.47, 1.03, 8.4], [-1.78, 3.08, 9.8], [-0.01, 4.11, 10.54], [-1.78, 5.14, 11.27], [0.0, 4.11, 12.74], [-1.78, 5.14, 13.46], [-1.78, 3.09, 14.19], [-1.78, 5.14, 15.65], [-1.78, 3.09, 16.37], [0.0, 4.11, 17.1], [-1.78, 3.09, 18.55], [0.0, 4.11, 19.28], [-1.78, 5.14, 20.01], [-0.11, 4.14, 21.5], [-1.8, 5.17, 22.14], [-1.82, 2.92, 23.1], [-1.62, 5.06, 24.38], [-1.69, 3.04, 25.19], [-0.12, 3.8, 26.3], [-11.92, -2.42, 50.49], [-3.84, 0.6, 50.7], [-6.07, 2.02, 48.68], [-3.02, -0.28, 48.84], [-0.9, 0.4, 48.64], [-3.11, 3.68, 48.84], [-3.97, 0.46, 46.95], [-3.26, 3.12, 46.4], [-5.71, -1.23, 46.3], [-0.79, 4.38, 45.76], [-2.87, -0.19, 43.95], [-5.99, 2.12, 43.95], [-3.88, 2.86, 43.95], [-12.39, -1.64, 43.95], [-0.76, 4.39, 42.11], [-5.99, -0.96, 41.51], [-2.87, 2.9, 41.56], [-3.88, 0.53, 40.96], [-5.99, 2.12, 39.13], [-2.87, -0.2, 39.13], [-0.76, 0.55, 39.12], [-3.04, 3.76, 39.12], [-3.88, 0.53, 37.29], [-2.87, 2.9, 36.69], [-5.98, -0.96, 36.74], [-0.76, 4.39, 36.14], [-2.87, -0.19, 34.3], [-5.99, 2.12, 34.3], [-3.88, 2.86, 34.3], [-12.39, -1.64, 34.3], [-0.79, 4.37, 32.48], [-5.6, -1.24, 32.04], [-3.2, 3.08, 31.87], [-3.91, 0.48, 31.23], [-6.1, 2.08, 29.32], [-2.92, -0.36, 29.43], [-0.8, 0.4, 29.54], [-3.15, 3.62, 29.4], [-3.94, 0.48, 27.66], [-11.44, 3.48, 27.97], [-5.68, -0.88, 50.49], [-10.07, -0.94, 50.7], [-12.3, 0.48, 48.68], [-9.25, -1.82, 48.84], [-7.13, -1.14, 48.64], [-9.34, 2.14, 48.84], [-10.2, -1.08, 46.95], [-9.49, 1.58, 46.4], [-11.95, -2.77, 46.3], [-7.02, 2.84, 45.76], [-9.11, -1.73, 43.95], [-12.22, 0.57, 43.95], [-10.11, 1.32, 43.95], [-6.16, -0.1, 43.95], [-6.99, 2.85, 42.11], [-12.22, -2.5, 41.51], [-9.1, 1.36, 41.56], [-10.11, -1.01, 40.96], [-12.22, 0.58, 39.13], [-9.11, -1.74, 39.13], [-7.0, -0.99, 39.12], [-9.27, 2.22, 39.12], [-10.11, -1.01, 37.29], [-9.1, 1.35, 36.69], [-12.22, -2.5, 36.74], [-6.99, 2.85, 36.14], [-9.11, -1.73, 34.3], [-12.22, 0.57, 34.3], [-10.11, 1.32, 34.3], [-6.16, -0.1, 34.3], [-6.99, 2.8, 32.45], [-12.02, -2.72, 31.92], [-9.49, 1.66, 31.79], [-10.27, -0.91, 31.43], [-12.49, 0.44, 29.46], [-9.11, -1.56, 29.68], [-7.0, -0.95, 29.83], [-9.35, 2.45, 29.35], [-9.97, -0.39, 28.0], [-5.93, -0.99, 27.64]], "largest_force_eV_per_A": 0.054}, "notes_on_the_results": {"warnings": ["Ag₂BaGeS₄'s bare levels, and so the dipole, are those of its partly filled plane, and may be far from a real surface's. So may the line-up, where the crystals hardly bond."]}, "run_times": ["structure search with the learned potential PET-MAD and D3 (227 atoms): 634 s on 16 vCPUs (AMD EPYC).", "r²SCAN+rVV10 potentials and edges of a bulk crystal in our DFT code, 2 runs (3 to 8 atoms): 5 to 7 s each on 16 vCPUs (AMD EPYC, Intel Xeon).", "HSE06 band edges of a bulk crystal in our DFT code, 2 runs (3 to 8 atoms): 8 to 12 s each on 16 vCPUs (AMD EPYC, Intel Xeon).", "r²SCAN+rVV10 relaxation of a slab in our DFT code, 3 runs (80 to 227 atoms): 99 to 3,714 s each on 16 vCPUs (AMD EPYC, Intel Xeon).", "r²SCAN+rVV10 single point of a slab in our DFT code, 3 runs (80 to 227 atoms): 65 to 564 s each on 16 vCPUs (AMD EPYC, Intel Xeon)."]}